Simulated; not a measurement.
{"formula": "SnF3", "space_group": "P4_2/mcm", "property": "Bader charges", "method": {"name": "r²SCAN, with Bader's analysis of the density", "program": "our DFT code", "known_error": "In our tests on over 100 crystals, our DFT code's and VASP's mean charges of an element differed by 0.01 e in the median, and by about 0.3 e at most, in perchlorates, where our DFT code's match a calculation with all the electrons."}, "notes": ["Sites are numbered by element in the order of the structure's list, and are given only where an element's atoms differ by 0.05 e or more.", "A Bader charge is not an oxidation state: in a salt it's usually smaller, and in an alloy it also counts how the atoms share the space.", "Our own script averages the atoms' charges, and gives any maximum of the density on a bond between two like atoms of a non-metal or metalloid to those atoms.", "The values leave out spin–orbit coupling.", "The remaining notes are on the crystal's structure and ground state.", "The gap of a halide in r²SCAN is typically 25 to 35% too narrow, by our tests."], "caution": "The crystal's structure or ground state is in some doubt; see the notes after the results.", "values": {"mean_charges_e": {"Sn": 2.3, "F": -0.77}, "charges_of_unlike_sites_e": {"Sn1": 2.84, "Sn2": 1.76}, "mean_basin_volumes_Å3": {"Sn": 14.3, "F": 14.8}}, "structure": {"cell": {"a": 5.101, "c": 9.036}, "sites": [["Sn", "2a", 0, 0, 0], ["Sn", "2d", 0.5, 0.5, 0.25], ["F", "4i", 0.2754, 0.2754, 0], ["F", "8o", 0.1996, 0.1996, 0.3499]], "relaxed_in": "r²SCAN", "starting_structure": "a guess, made by putting other elements into another crystal's structure, and relaxing or resizing it with learned potentials"}, "ground_state": {"method": "r²SCAN", "program": "our DFT code", "energy_above_hull_meV_per_atom": 25, "magnetic_order": "none"}, "notes_on_the_results": {"notes": ["The remaining notes are on the crystal's structure and ground state.", "The crystal lies 25 meV per atom above another structure of this formula, one built by analogy with a form of SnGeF₆, in space group C2/c."]}, "run_times": {"this_property": ["Our DFT code, r²SCAN single point with Bader charges (16 atoms, 150 k-points): 18 s on 4 vCPUs (AMD EPYC)."]}}